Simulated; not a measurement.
{"material": "P-4m2 AlInAs₂(001) [zincblende (100)] on R-3m LaCuO₂(01-12)", "family": "junctions of semiconductors and insulators", "design": {"substrate": "LaCuO2", "film": "AlInAs2", "fit": 1}, "method": "One abrupt interface between two stoichiometric slabs in vacuum, at 0 K, with the film strained to the substrate. Indices are on the axes of each space group's standard setting. Each crystal was relaxed beforehand in r²SCAN+rVV10 in VASP. The learned potential PET-MAD ranked its faces and endings, and with D3 chose the arrangement, and but for magnetic metals and some other magnets set the film's thinning and inner displacements and each slab's far face, which DFT holds as they are. r²SCAN+rVV10 in our DFT code (PAW, 480 eV, dipole correction) relaxed up to 6 Å on each side of the interface, and the same atoms of each slab alone, for up to three pairs of endings. The values are those of the pair with the highest work of separation less the cost of its two cuts, which is the potential's less what the bare slabs gain in DFT. Band edges are those of the unstrained bulk crystals in HSE06, plus any spin–orbit shift from r²SCAN in VASP, lined up by the atoms' potentials in each slab's middle, and followed to the interface along any field there.", "check_against_measurements": {"summary": "The valence offsets were compared with published measurements on 103 pairs, whatever face was measured, and the conduction offsets on 40, many of them derived from measured gaps. They were 0.91 and 0.93 eV off (root mean square). Half of the valence offsets were within 0.38 eV, but 19 missed by over 1 eV, and the worst by 3.9 eV. Sorted afterwards, those with a face that is said to be made neutral by a partly filled plane, or with a warning of a field, did no better than predicting no change, and those with a gap of over 6 eV were about 1.2 eV off. The work and the dipole are unchecked. About a fifth of the library was added after this comparison: most of its magnets, ordered alloys and semimetals, every crystal of over 24 atoms, and those with Pr, Nd or a noble gas.", "properties": {"valence offset": {"bar": "missed, with a mean error in a change of 0.92 eV, against a bar of 0.35 and 1.76 for predicting no change", "least_change_taken_as_resolved": "0.95 eV"}, "conduction offset": {"bar": "missed, with a mean error in a change of 0.70 eV, against a bar of 0.35 and 1.42 for predicting no change", "least_change_taken_as_resolved": "0.95 eV"}}}, "warnings": ["Under this face, AlInAs₂'s ordered cell has planes with unlike shares of In and Al, where a random alloy's are alike. So its bare levels and the values belong to this ordering and ending, and needn't be the alloy's.", "AlInAs₂ is a small ordered cell, which stands for a crystal whose mixed atoms are usually disordered. Its gap and band edges may differ from a random one's by a few tenths of an eV.", "Nothing tests how far the two crystals would react in time, or whether this interface could be grown. Other faces, endings or oxygen contents can give very different values."], "caution": "Some of these results are doubtful; see the notes after them.", "substrate": {"formula": "LaCuO2", "space_group": "R-3m", "lattice_lengths_A": [3.832, 3.832, 16.906], "face": "(01-12)", "cells_in_the_ending": 1, "outer_planes_before_relaxing": "O, LaCu at 0.7 Å, O at 1.3 Å", "on_the_relaxed_bare_face": "each element's outermost atom lies at a depth of 0.0 Å for O, 0.5 Å for La and 0.6 Å for Cu", "hse06_gap_eV": 3.82, "r2scan_rvv10_gap_without_spin_orbit_coupling_eV": 2.72, "spin_orbit_coupling_included": true, "bare_ionisation_energy_eV": 5.32, "bare_electron_affinity_eV": 1.51}, "film": {"formula": "AlInAs2", "space_group": "P-4m2", "lattice_lengths_A": [4.14, 4.14, 5.898], "face": "(001)", "cells_in_the_ending": 2, "outer_planes_before_relaxing": "In, As₂ at 1.6 Å, Al₂ at 2.9 Å", "on_the_relaxed_bare_face": "each element's outermost atom lies at a depth of 0.0 Å for In, 0.3 Å for As and 1.7 Å for Al", "note": "The lattice lengths are the unstrained crystal's, and the bare levels the strained film's.", "hse06_gap_eV": 1.4, "r2scan_rvv10_gap_without_spin_orbit_coupling_eV": 1.22, "spin_orbit_coupling_included": true, "bare_ionisation_energy_eV": 4.96, "bare_electron_affinity_eV": 3.56}, "fit": "4 cells of AlInAs₂(001) on 3 of LaCuO₂(01-12), with [1-10] along [01-1-1], in 69.6 Å² and 136 atoms; the film is strained by +3.4% and −1.8% in the plane and −0.8% along its normal", "values": {"valence_offset_eV": 1.71, "conduction_offset_eV": -0.71, "work_of_separation_J_per_m2": 0.87, "shortest_distance_across_A": 2.22, "interface_dipole_eV": 1.34, "alignment": "straddling (type I), with the lower conduction edge in AlInAs₂ and the higher valence edge in AlInAs₂"}, "standard_errors": {}, "definitions": {"valence_offset_eV": "The film's valence edge less the substrate's.", "conduction_offset_eV": "The film's conduction edge less the substrate's.", "work_of_separation_J_per_m2": "The energy to part the interface into two relaxed slabs, with the film still strained.", "shortest_distance_across_A": "The shortest distance between an atom of the substrate and one of the film.", "interface_dipole_eV": "How far joining raises the film's levels against the substrate's, from where a common vacuum level puts them."}, "search": ["the learned potential PET-MAD, with D3's dispersion, relaxed 32 placings, and has a work of separation of 0.90 J/m² for this one", "LaCuO₂ ends, before relaxing and in one cell of its face, in O, LaCu at 0.7 Å, O at 1.3 Å", "AlInAs₂(001) is made neutral by a partly filled outer plane, and ends, before relaxing and in 2 cells of its face, in In, As₂ at 1.6 Å, Al₂ at 2.9 Å", "AlInAs₂'s indices are on its ordered cell's axes, and its (001) is the (100) face of its parent zincblende"], "other_endings": [], "bonding": "shortest distance across 2.22 Å (In–O, the film's atom first); contacts within 1.17 times their covalent radii and 0.7 Å of both atoms' shortest: In–O 2.9 per nm² at 2.22–2.23 Å, In–Cu 2.9 per nm² at 2.74–2.88 Å, As–La 4.3 per nm² at 3.30–3.39 Å", "structure": {"cell_A": [[0.0, 6.054, 0.0], [-11.496, 0.0, 0.0], [0.0, 0.0, 53.76]], "symbols": "O La Cu O O La Cu O O La Cu O O La Cu O O La Cu O O La Cu O O La Cu O O La Cu O O La Cu O O La Cu O O La Cu O O La Cu O O La Cu O O La Cu O O La Cu O O La Cu O O La Cu O O La Cu O In As As Al Al As As In In As As Al Al As As In In As As Al Al As As In In As As Al Al As As In In As As Al Al As As In In As As Al Al As As In In As As Al Al As As In In As As Al Al As As In", "substrate_atoms": 72, "positions_from_the_learned_potential_A": [[-7.66, 4.65, 7.16], [-5.74, 5.85, 7.64], [-7.66, 2.96, 7.74], [-3.83, 1.24, 8.24], [-5.74, 5.86, 9.99], [-7.66, 1.18, 10.64], [-5.74, 4.19, 10.66], [-5.75, 2.51, 11.31], [-7.66, 1.06, 13.07], [-5.75, 2.42, 13.73], [-7.66, 5.44, 13.73], [-3.83, 3.77, 14.39], [-5.75, 2.28, 16.16], [-7.66, 3.63, 16.82], [-5.75, 0.6, 16.82], [-5.75, 4.98, 17.48], [-7.64, 3.57, 19.27], [-5.74, 5.0, 19.88], [-7.66, 1.91, 19.99], [-3.81, 0.27, 20.69], [-5.66, 4.77, 22.28], [-7.75, 5.91, 23.01], [-5.74, 3.02, 22.63], [-5.92, 1.37, 23.34], [-3.83, 4.65, 7.16], [-1.91, 5.85, 7.64], [-3.83, 2.96, 7.74], [-11.49, 1.24, 8.24], [-1.91, 5.86, 9.99], [-3.83, 1.18, 10.64], [-1.91, 4.19, 10.66], [-1.92, 2.51, 11.31], [-3.83, 1.06, 13.07], [-1.92, 2.42, 13.73], [-3.83, 5.44, 13.73], [-0.0, 3.77, 14.39], [-1.92, 2.28, 16.16], [-3.83, 3.63, 16.82], [-1.92, 0.6, 16.82], [-1.92, 4.98, 17.48], [-3.85, 3.58, 19.26], [-1.93, 4.94, 19.88], [-3.83, 1.95, 20.02], [-0.04, 0.19, 20.62], [-2.0, 4.7, 22.26], [-3.8, 0.02, 23.06], [-1.89, 2.97, 22.77], [-1.77, 1.33, 23.59], [-11.49, 4.65, 7.16], [-9.58, 5.85, 7.64], [-11.49, 2.96, 7.74], [-7.66, 1.24, 8.24], [-9.57, 5.86, 9.99], [-11.5, 1.18, 10.64], [-9.58, 4.19, 10.66], [-9.58, 2.51, 11.31], [-11.5, 1.06, 13.07], [-9.58, 2.42, 13.73], [0.0, 5.44, 13.73], [-7.66, 3.77, 14.39], [-9.58, 2.28, 16.16], [0.0, 3.63, 16.82], [-9.58, 0.6, 16.82], [-9.58, 4.98, 17.48], [-0.01, 3.55, 19.26], [-9.58, 4.96, 19.86], [-0.01, 1.89, 20.0], [-7.65, 0.19, 20.61], [-9.59, 4.6, 22.23], [-11.45, 5.88, 22.99], [-9.62, 2.85, 22.51], [-9.59, 1.13, 22.92], [-9.04, 5.51, 46.6], [-5.01, 3.74, 46.4], [-7.31, 1.23, 46.4], [-9.04, 2.48, 45.0], [-6.17, 5.5, 44.98], [-7.62, 4.0, 43.63], [-4.71, 0.95, 43.63], [-9.04, 5.5, 42.04], [-6.16, 2.47, 42.04], [-4.73, 3.99, 40.45], [-7.6, 0.96, 40.45], [-9.04, 2.47, 39.11], [-6.16, 5.5, 39.11], [-7.6, 3.99, 37.78], [-4.73, 0.96, 37.78], [-9.04, 5.5, 36.19], [-6.16, 2.47, 36.19], [-4.73, 3.99, 34.6], [-7.6, 0.96, 34.6], [-9.04, 2.47, 33.26], [-6.16, 5.5, 33.26], [-7.6, 3.99, 31.92], [-4.73, 0.96, 31.92], [-9.04, 5.5, 30.33], [-6.16, 2.47, 30.33], [-4.76, 3.99, 28.78], [-7.61, 0.98, 28.71], [-9.07, 2.47, 27.32], [-6.17, 5.48, 27.41], [-7.75, 4.16, 25.91], [-4.38, 0.7, 26.2], [-6.03, 2.38, 25.3], [-3.29, 5.51, 46.6], [-10.75, 3.74, 46.4], [-1.57, 1.23, 46.4], [-3.29, 2.48, 45.0], [-0.42, 5.5, 44.98], [-1.87, 4.0, 43.63], [-10.46, 0.95, 43.63], [-3.29, 5.5, 42.04], [-0.42, 2.47, 42.04], [-10.48, 3.99, 40.45], [-1.85, 0.96, 40.45], [-3.29, 2.47, 39.11], [-0.42, 5.5, 39.11], [-1.85, 3.99, 37.78], [-10.48, 0.96, 37.78], [-3.29, 5.5, 36.19], [-0.42, 2.47, 36.19], [-10.48, 3.99, 34.6], [-1.85, 0.96, 34.6], [-3.29, 2.47, 33.26], [-0.42, 5.5, 33.26], [-1.85, 3.99, 31.92], [-10.48, 0.96, 31.92], [-3.29, 5.5, 30.33], [-0.42, 2.47, 30.33], [-10.48, 3.96, 28.73], [-1.83, 0.98, 28.78], [-3.27, 2.52, 27.48], [-0.44, 5.48, 27.42], [-2.16, 4.28, 25.99], [-10.34, 0.72, 26.01], [-0.76, 2.28, 25.32]], "relaxed_positions_A": [[-7.66, 4.65, 7.16], [-5.74, 5.85, 7.64], [-7.66, 2.96, 7.74], [-3.83, 1.24, 8.24], [-5.74, 5.86, 9.99], [-7.66, 1.18, 10.64], [-5.74, 4.19, 10.66], [-5.75, 2.51, 11.31], [-7.66, 1.06, 13.07], [-5.75, 2.42, 13.73], [-7.66, 5.44, 13.73], [-3.83, 3.77, 14.39], [-5.75, 2.28, 16.16], [-7.66, 3.63, 16.82], [-5.75, 0.6, 16.82], [-5.75, 4.98, 17.48], [-7.64, 3.55, 19.28], [-5.74, 5.0, 19.89], [-7.65, 1.9, 20.01], [-3.81, 0.28, 20.7], [-5.64, 4.74, 22.29], [-7.74, 5.89, 23.01], [-5.73, 3.0, 22.66], [-5.93, 1.36, 23.35], [-3.83, 4.65, 7.16], [-1.91, 5.85, 7.64], [-3.83, 2.96, 7.74], [-11.49, 1.24, 8.24], [-1.91, 5.86, 9.99], [-3.83, 1.18, 10.64], [-1.91, 4.19, 10.66], [-1.92, 2.51, 11.31], [-3.83, 1.06, 13.07], [-1.92, 2.42, 13.73], [-3.83, 5.44, 13.73], [0.0, 3.77, 14.39], [-1.92, 2.28, 16.16], [-3.83, 3.63, 16.82], [-1.92, 0.6, 16.82], [-1.92, 4.98, 17.48], [-3.85, 3.57, 19.27], [-1.92, 4.94, 19.89], [-3.83, 1.95, 20.04], [-0.03, 0.19, 20.63], [-2.0, 4.67, 22.27], [-3.79, 0.02, 23.07], [-1.9, 2.96, 22.79], [-1.77, 1.33, 23.6], [-11.49, 4.65, 7.16], [-9.58, 5.85, 7.64], [-11.49, 2.96, 7.74], [-7.66, 1.24, 8.24], [-9.57, 5.86, 9.99], [-11.5, 1.18, 10.64], [-9.58, 4.19, 10.66], [-9.58, 2.51, 11.31], [-11.5, 1.06, 13.07], [-9.58, 2.42, 13.73], [0.0, 5.44, 13.73], [-7.66, 3.77, 14.39], [-9.58, 2.28, 16.16], [0.0, 3.63, 16.82], [-9.58, 0.6, 16.82], [-9.58, 4.98, 17.48], [-0.0, 3.54, 19.27], [-9.58, 4.96, 19.87], [-0.01, 1.89, 20.01], [-7.65, 0.19, 20.62], [-9.6, 4.57, 22.24], [-11.45, 5.87, 23.0], [-9.64, 2.83, 22.55], [-9.58, 1.12, 22.93], [-9.04, 5.5, 46.63], [-5.01, 3.72, 46.43], [-7.32, 1.22, 46.43], [-9.04, 2.47, 45.03], [-6.17, 5.49, 45.01], [-7.62, 3.99, 43.66], [-4.71, 0.94, 43.66], [-9.04, 5.49, 42.07], [-6.17, 2.46, 42.07], [-4.73, 3.98, 40.48], [-7.61, 0.95, 40.48], [-9.04, 2.46, 39.15], [-6.17, 5.49, 39.15], [-7.61, 3.98, 37.81], [-4.73, 0.95, 37.81], [-9.04, 5.49, 36.22], [-6.17, 2.46, 36.22], [-4.73, 3.98, 34.63], [-7.61, 0.95, 34.63], [-9.04, 2.46, 33.29], [-6.17, 5.49, 33.29], [-7.61, 3.98, 31.95], [-4.73, 0.95, 31.95], [-9.04, 5.49, 30.37], [-6.17, 2.46, 30.37], [-4.76, 3.98, 28.81], [-7.62, 0.97, 28.75], [-9.08, 2.46, 27.36], [-6.19, 5.47, 27.44], [-7.77, 4.15, 25.93], [-4.4, 0.7, 26.23], [-6.03, 2.4, 25.32], [-3.29, 5.5, 46.63], [-10.76, 3.72, 46.43], [-1.57, 1.22, 46.43], [-3.3, 2.47, 45.03], [-0.42, 5.49, 45.01], [-1.87, 3.99, 43.66], [-10.46, 0.94, 43.66], [-3.29, 5.49, 42.07], [-0.42, 2.46, 42.07], [-10.48, 3.98, 40.48], [-1.86, 0.95, 40.48], [-3.29, 2.46, 39.15], [-0.42, 5.49, 39.15], [-1.86, 3.98, 37.81], [-10.48, 0.95, 37.81], [-3.29, 5.49, 36.22], [-0.42, 2.46, 36.22], [-10.48, 3.98, 34.63], [-1.86, 0.95, 34.63], [-3.29, 2.46, 33.29], [-0.42, 5.49, 33.29], [-1.86, 3.98, 31.95], [-10.48, 0.95, 31.95], [-3.29, 5.49, 30.37], [-0.42, 2.46, 30.37], [-10.48, 3.96, 28.76], [-1.84, 0.96, 28.81], [-3.28, 2.51, 27.51], [-0.44, 5.47, 27.45], [-2.15, 4.25, 26.01], [-10.33, 0.7, 26.04], [-0.74, 2.26, 25.33]], "largest_force_eV_per_A": 0.03}, "notes_on_the_results": {"known_limit": "Our DFT code often warns that a k-mesh, which is shifted off Γ, lacks the crystal's symmetry. For 107 bulk crystals with that warning, the HSE06 gaps were within 0.1 eV of VASP's. Its effect on the slabs is untested. ", "warnings": ["AlInAs₂'s bare levels, and so the dipole, are those of its partly filled plane, and may be far from a real surface's. So may the line-up, where the crystals hardly bond.", "Alone, the slab of AlInAs₂ has rearranged, moving an atom of In by 1.2 Å, much as in the joined cell. Its bare levels are that slab's, and the work is measured against it."]}, "run_times": ["structure search with the learned potential PET-MAD and D3 (136 atoms): 202 s on 16 vCPUs (AMD EPYC).", "r²SCAN+rVV10 potentials and edges of a bulk crystal in our DFT code, 2 runs (4 atoms): 4 to 9 s each on 16 vCPUs (AMD EPYC, Intel Xeon).", "HSE06 band edges of a bulk crystal in our DFT code, 2 runs (4 atoms): 7 s each on 16 vCPUs (AMD EPYC).", "r²SCAN+rVV10 relaxation of a slab in our DFT code, 3 runs (64 to 136 atoms): 68 to 401 s each on 16 vCPUs (AMD EPYC, Intel Xeon).", "r²SCAN+rVV10 single point of a slab in our DFT code, 3 runs (64 to 136 atoms): 50 to 135 s each on 16 vCPUs (AMD EPYC)."]}